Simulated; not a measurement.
{"property": "how strain changes a point defect's energies", "host": "bixbyite In2O3", "formula": "In2O3", "defect": "Sn on a site of In paired with Zn on a site of In", "symbol": "Sn_In–Zn_In", "method": "Plane-wave PAW DFT, in a supercell of 160 sites with one k-point away from Γ, Gaussian smearing of 0.01 eV and no symmetry, at 0 K and without vibrations, dispersion or spin–orbit coupling. Each charge starts from its own lowest site, structure and spin, which a search of many sites, rebonded shapes and random moves had found in r²SCAN and HSE06, without strain and with an older build. HSE06 relaxed the atoms to 0.005 eV/Å without strain, and to 0.01 at each strain of the series. DD-r²SCAN and r²SCAN each moved the atoms again, without strain. Each method has its own lattice and elastic constants, and its cutoff's middle is 510 eV in HSE06, 570 eV in DD-r²SCAN and 570 eV in r²SCAN. DD-r²SCAN is a dielectric-dependent global hybrid on r²SCAN, whose 23.2% of exact exchange is the inverse of r²SCAN's optical permittivity. Each relaxed cell was searched for lower electronic states. A strained one starts from the unstrained structure and magnetic order, so another form may come lower under strain. Dipoles come from the stress less the perfect supercell's, averaged over the defect's own symmetry.", "known_error": "Against measurements, and as a share of their mean size, HSE06 missed the volumes of 12 dopants in Si, Ge, GaAs and diamond by 20% on average, the pressure shifts of 16 levels in Si, Ge, GaAs and InP by 19%, and the traceless dipoles of 6 defects in Si and diamond by 26%, with every clear sign right. Most of those levels' shifts are largely the band's own. No other host was checked, and so no oxide or nitride.", "definitions": "Strain and stress are positive in tension. The conventional cell's a lies along x and its b in the plane of x and y, and tensors are listed as xx, yy, zz, yz, xz and xy. The elastic dipole is minus the formation energy's slope in the strain, with the atoms' chemical potentials fixed. The relaxation volume is that energy's slope in the pressure, where 1 Å³ is 6.24 meV/GPa. It's the crystal's change of volume at a fixed number of sites. An atom's listed neighbours are only its nearest, and may leave out bonds that are over about a tenth longer. Under biaxial strain the crystal is a film on the named plane with a free face, and under uniaxial stress a bar along the named direction with free sides, both by linear elasticity. Slopes are for the printed orientation under each equivalent plane or direction. The series takes at each sign the one that lowers the energy most, as if the defect could turn. The values hold only for the printed form and its copies under the host's symmetry. Any form on an unlike site or along an unlike bond wasn't strained, though it can lie close in energy and have slopes of the other sign.", "notes": ["By the search it can also take the charge +1, at which it wasn't strained."], "host_crystal": {"space_group": "Ia-3", "a_b_c_Å": {"HSE06": [10.139, 10.139, 10.139], "DD-r²SCAN": [10.079, 10.079, 10.079], "r²SCAN": [10.157, 10.157, 10.157]}, "volume_per_atom_Å3": {"HSE06": 13.03, "DD-r²SCAN": 12.8, "r²SCAN": 13.1}, "bulk_modulus_GPa": {"HSE06": 171, "DD-r²SCAN": 186, "r²SCAN": 169}, "elastic_constants_in_HSE06_GPa": {"C11": 260, "C12": 127, "C44": 67}, "band_gap_eV": {"HSE06": 2.64, "DD-r²SCAN": 3.67, "r²SCAN": 1.67}, "gap_under_pressure_meV_per_GPa": {"HSE06": 37.1, "DD-r²SCAN": 35.6, "r²SCAN": 33.7}}, "states": [{"charge": 0, "net_spin_μB": 0, "structure_in_HSE06": {"point_group_within_0.1_Å": "1", "in_words": "One Sn has 6 O at 2.04 to 2.11 Å, and lies on a site of In, which in the perfect crystal has 6 neighbours at a mean 2.18 Å. One Zn has 4 O at 2.05 to 2.19 Å and 2 O at 2.35 to 2.43 Å, and lies on a site of In, which in the perfect crystal has 6 neighbours at a mean 2.19 Å.", "nearest_atoms_Å": ["Sn 0.02 1.12 -1.30", "Zn -0.02 -1.12 1.30", "O 1.35 -0.19 -0.47", "O -0.94 -2.54 0.13", "O 0.97 -2.60 2.33", "O -1.36 0.27 -0.04", "O 0.90 2.46 0.04", "O -0.87 -0.16 -2.70", "O 1.37 2.04 -2.63", "O -1.28 2.50 -2.21", "O -1.34 -0.28 2.74", "O 1.41 0.15 2.37"]}, "Bader_charges_and_volumes_in_HSE06": "Sn +2.56 e and 10.3 Å³; Zn +1.38 e and 10.1 Å³; the perfect host's In +1.97 e and 12.1 Å³; the perfect host's O -1.32 e and 13.6 Å³", "elastic_dipole_eV": {"HSE06": [-6.4, -6.1, -6.3, -0.1, -1.3, -0.9], "DD-r²SCAN": [-7.0, -6.8, -7.0, -0.2, -1.3, -0.8], "r²SCAN": [-6.7, -6.5, -6.7, -0.1, -1.2, -0.8]}, "relaxation_volume_Å3": {"HSE06": -5.9, "DD-r²SCAN": -6.0, "r²SCAN": -6.3}, "slopes_of_the_formation_energy": {"meV_per_%_of_biaxial_strain": {"(0 0 1)": {"HSE06": 63, "DD-r²SCAN": 68, "r²SCAN": 66}, "(0 1 0)": {"HSE06": 67, "DD-r²SCAN": 72, "r²SCAN": 69}, "(1 0 0)": {"HSE06": 62, "DD-r²SCAN": 67, "r²SCAN": 65}}, "meV_per_%_of_strain_under_uniaxial_stress": {"[1 1 0]": {"HSE06": 33, "DD-r²SCAN": 34, "r²SCAN": 33}, "[1 -1 0]": {"HSE06": 10, "DD-r²SCAN": 13, "r²SCAN": 12}, "[1 0 -1]": {"HSE06": 6, "DD-r²SCAN": 8, "r²SCAN": 7}, "[1 0 1]": {"HSE06": 39, "DD-r²SCAN": 42, "r²SCAN": 40}, "[0 1 -1]": {"HSE06": 19, "DD-r²SCAN": 21, "r²SCAN": 21}, "[0 1 1]": {"HSE06": 23, "DD-r²SCAN": 25, "r²SCAN": 24}}}}], "agreement_of_the_methods": "Each of the defect's volumes and slopes has 3 methods. Of the 9 that aren't close to zero, they agree on every sign, and their range is a median 7% of the largest size.", "series_in_HSE06": {"hydrostatic_pressure": {"volume_change_%": [-1.5, 0.0, 1.5], "pressure_GPa": [2.66, 0.0, -2.47], "band_gap_eV": [2.734, 2.637, 2.543], "charge_0": {"change_in_formation_energy_meV": [-98, 0, 89], "mean_distance_from_Sn_to_its_6_nearest_O_Å": [2.074, 2.082, 2.09], "mean_distance_from_Zn_to_its_4_nearest_O_Å": [2.098, 2.107, 2.113]}}, "biaxial_strain_on_(0 0 1)_unless_another_is_named": {"strain_%": [-2.0, -1.0, 0.0, 1.0, 2.0], "stress_GPa": [-5.54, -2.7, 0.0, 2.56, 4.99], "volume_change_per_unit_strain": 1.02, "band_gap_eV": [2.72, 2.685, 2.637, 2.558, 2.467], "charge_0": {"plane": ["(0 1 0)", "(0 1 0)", null, "(1 0 0)", "(1 0 0)"], "change_in_formation_energy_meV": [-138, -68, 0, 59, 113], "mean_distance_from_Sn_to_its_6_nearest_O_Å": [2.071, 2.077, 2.082, 2.087, 2.092], "mean_distance_from_Zn_to_its_4_nearest_O_Å": [2.097, 2.102, 2.107, 2.11, 2.113]}}, "uniaxial_stress_along_[1 1 0]_unless_another_is_named": {"strain_%": [-1.0, 0.0, 1.0], "stress_GPa": [-1.81, 0.0, 1.74], "volume_change_per_unit_strain": 0.35, "band_gap_eV": [2.654, 2.637, 2.612], "charge_0": {"direction": ["[1 0 1]", null, "[1 0 -1]"], "change_in_formation_energy_meV": [-41, 0, 4], "mean_distance_from_Sn_to_its_6_nearest_O_Å": [2.08, 2.082, 2.084], "mean_distance_from_Zn_to_its_4_nearest_O_Å": [2.102, 2.107, 2.105]}}}, "run_times": ["HSE06 relaxation and search for lower states of the perfect supercell, in the DFT code (160 atoms): 33 s on one H200.", "HSE06 relaxation and search for lower states, in the DFT code (160 atoms): 43 s on one H100.", "HSE06 relaxations and searches for lower states under strain of the perfect supercell, in the DFT code (160 atoms): 53 s on one H100.", "HSE06 relaxations and searches for lower states under strain of the perfect supercell, in the DFT code, 4 runs (160 atoms): 63 to 111 s each on one H200.", "HSE06 relaxations and searches for lower states under strain, in the DFT code (160 atoms): 218 s on one H100.", "DD-r²SCAN relaxation and search for lower states of the perfect supercell, in the DFT code (160 atoms): 50 s on one H100.", "DD-r²SCAN relaxation and search for lower states, in the DFT code (160 atoms): 45 s on one H100.", "r²SCAN relaxation and search for lower states of the perfect supercell, in the DFT code (160 atoms): 91 s on 16 vCPUs (AMD EPYC).", "r²SCAN relaxation and search for lower states, in the DFT code (160 atoms): 149 s on 16 vCPUs (Intel Xeon 6975P-C)."]}